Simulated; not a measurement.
{"formula": "Sc2Ni3Si5", "space_group": "Ibam", "property": "Bader charges", "method": {"name": "r²SCAN, with Bader's analysis of the density", "program": "our DFT code", "known_error": "In our tests on over 100 crystals, our DFT code's and VASP's mean charges of an element differed by 0.01 e in the median, and by about 0.3 e at most, in perchlorates, where our DFT code's match a calculation with all the electrons."}, "notes": ["Sites are numbered by element in the order of the structure's list, and are given only where an element's atoms differ by 0.05 e or more.", "A Bader charge is not an oxidation state: in a salt it's usually smaller, and in an alloy it also counts how the atoms share the space.", "Our own script averages the atoms' charges, and gives any maximum of the density on a bond between two like atoms of a non-metal or metalloid to those atoms.", "Electrons between the atoms, as in an electride, count as an atom's unless the density has a maximum there."], "values": {"mean_charges_e": {"Sc": 1.59, "Ni": -1.0, "Si": -0.03}, "charges_of_unlike_sites_e": {"Ni1": -0.53, "Ni2": -1.24, "Si1": 0.24, "Si2": 0.03, "Si3": -0.23}, "mean_basin_volumes_Å3": {"Sc": 10.8, "Ni": 14.6, "Si": 14.6}}, "structure": {"cell": {"a": 9.452, "b": 10.674, "c": 5.496}, "sites": [["Sc", "8j", 0.2324, 0.367, 0], ["Ni", "4a", 0, 0, 0.25], ["Ni", "8j", 0.1149, 0.6352, 0], ["Si", "4b", 0.5, 0, 0.25], ["Si", "8g", 0, 0.2322, 0.25], ["Si", "8j", 0.1565, 0.105, 0]], "relaxed_in": "r²SCAN", "starting_structure": "a guess, made by putting other elements into another crystal's structure, and relaxing or resizing it with learned potentials"}, "ground_state": {"method": "r²SCAN", "program": "our DFT code", "energy_above_hull_meV_per_atom": 0, "magnetic_order": "none"}, "run_times": {"this_property": ["Our DFT code, r²SCAN single point with Bader charges (20 atoms, 360 k-points): 28 s on 16 vCPUs (AMD EPYC)."]}}